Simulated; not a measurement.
{"material": "Pnma NaMgF₃(001) on Fm-3m CaF₂(110)", "family": "junctions of semiconductors and insulators", "design": {"substrate": "CaF2", "film": "NaMgF3", "fit": 1}, "method": "One abrupt interface between two stoichiometric slabs in vacuum, at 0 K, with the film strained to the substrate. Indices are on the axes of each space group's standard setting. Each crystal was relaxed beforehand in r²SCAN+rVV10 in VASP. The learned potential PET-MAD ranked its faces and endings, and with D3 chose the arrangement, and but for magnetic metals and some other magnets set the film's thinning and inner displacements and each slab's far face, which DFT holds as they are. r²SCAN+rVV10 in our DFT code (PAW, 480 eV, dipole correction) relaxed up to 6 Å on each side of the interface, and the same atoms of each slab alone, for up to three pairs of endings. The values are those of the pair with the highest work of separation less the cost of its two cuts, which is the potential's less what the bare slabs gain in DFT. Band edges are those of the unstrained bulk crystals in HSE06, plus any spin–orbit shift from r²SCAN in VASP, lined up by the atoms' potentials in each slab's middle, and followed to the interface along any field there.", "check_against_measurements": {"summary": "The valence offsets were compared with published measurements on 103 pairs, whatever face was measured, and the conduction offsets on 40, many of them derived from measured gaps. They were 0.91 and 0.93 eV off (root mean square). Half of the valence offsets were within 0.38 eV, but 19 missed by over 1 eV, and the worst by 3.9 eV. Sorted afterwards, those with a face that is said to be made neutral by a partly filled plane, or with a warning of a field, did no better than predicting no change, and those with a gap of over 6 eV were about 1.2 eV off. The work and the dipole are unchecked. About a fifth of the library was added after this comparison: most of its magnets, ordered alloys and semimetals, every crystal of over 24 atoms, and those with Pr, Nd or a noble gas.", "properties": {"valence offset": {"bar": "missed, with a mean error in a change of 0.92 eV, against a bar of 0.35 and 1.76 for predicting no change", "least_change_taken_as_resolved": "0.95 eV"}, "conduction offset": {"bar": "missed, with a mean error in a change of 0.70 eV, against a bar of 0.35 and 1.42 for predicting no change", "least_change_taken_as_resolved": "0.95 eV"}}}, "known_limit": "Our DFT code often warns that a k-mesh, which is shifted off Γ, lacks the crystal's symmetry. For 107 bulk crystals with that warning, the HSE06 gaps were within 0.1 eV of VASP's. Its effect on the slabs is untested.", "warnings": ["Nothing tests how far the two crystals would react in time, or whether this interface could be grown. Other faces, endings or oxygen contents can give very different values."], "substrate": {"formula": "CaF2", "space_group": "Fm-3m", "lattice_lengths_A": [5.427, 5.427, 5.427], "face": "(110)", "cells_in_the_ending": 1, "outer_planes_before_relaxing": "CaF₂, CaF₂ at 1.9 Å", "on_the_relaxed_bare_face": "each element's outermost atom lies at a depth of 0.0 Å for F and 0.2 Å for Ca", "hse06_gap_eV": 9.49, "r2scan_rvv10_gap_without_spin_orbit_coupling_eV": 7.94, "spin_orbit_coupling_included": false, "bare_ionisation_energy_eV": 8.77, "bare_electron_affinity_eV": -0.72}, "film": {"formula": "NaMgF3", "space_group": "Pnma", "lattice_lengths_A": [5.442, 7.553, 5.269], "face": "(001)", "cells_in_the_ending": 1, "outer_planes_before_relaxing": "F₂, F at 0.5 Å, Na₂Mg₂ at 1.0 Å, F at 1.6 Å", "on_the_relaxed_bare_face": "each element's outermost atom lies at a depth of 0.0 Å for F, 0.5 Å for Na and 0.9 Å for Mg", "note": "The lattice lengths are the unstrained crystal's, and the bare levels the strained film's.", "hse06_gap_eV": 9.61, "r2scan_rvv10_gap_without_spin_orbit_coupling_eV": 8.16, "spin_orbit_coupling_included": false, "bare_ionisation_energy_eV": 10.23, "bare_electron_affinity_eV": 0.62}, "fit": "1 cell of NaMgF₃(001) on 2 of CaF₂(110), with [100] along [001], in 41.6 Å² and 130 atoms; the film is strained by +1.6% and −0.3% in the plane and −0.4% along its normal", "values": {"valence_offset_eV": -1.24, "conduction_offset_eV": -1.13, "work_of_separation_J_per_m2": 0.77, "shortest_distance_across_A": 2.25, "interface_dipole_eV": 0.21, "alignment": "staggered (type II), with the lower conduction edge in NaMgF₃ and the higher valence edge in CaF₂"}, "standard_errors": {}, "definitions": {"valence_offset_eV": "The film's valence edge less the substrate's.", "conduction_offset_eV": "The film's conduction edge less the substrate's.", "work_of_separation_J_per_m2": "The energy to part the interface into two relaxed slabs, with the film still strained.", "shortest_distance_across_A": "The shortest distance between an atom of the substrate and one of the film.", "interface_dipole_eV": "How far joining raises the film's levels against the substrate's, from where a common vacuum level puts them."}, "search": ["the learned potential PET-MAD, with D3's dispersion, relaxed 32 placings, and has a work of separation of 0.84 J/m² for this one", "CaF₂ ends, before relaxing and in one cell of its face, in CaF₂, CaF₂ at 1.9 Å", "NaMgF₃ ends, before relaxing and in one cell of its face, in F₂, F at 0.5 Å, Na₂Mg₂ at 1.0 Å, F at 1.6 Å"], "other_endings": [], "bonding": "shortest distance across 2.25 Å (F–Ca, the film's atom first); contacts within 1.17 times their covalent radii and 0.7 Å of both atoms' shortest: F–Ca 4.8 per nm² at 2.25 Å, Na–F 4.8 per nm² at 2.31–2.57 Å", "structure": {"cell_A": [[0.0, 5.427, 0.0], [-7.675, 0.0, 0.0], [0.0, 0.0, 50.4]], "symbols": "Ca F F Ca F F Ca F F Ca F F Ca F F Ca F F Ca F F Ca F F Ca F F Ca F F Ca F F Ca F F Ca F F Ca F F Ca F F Ca F F Ca F F Ca F F Ca F F Ca F F F F F Na Mg Mg Na F F F F F F Na Mg Mg Na F F F F F F Na Mg Mg Na F F F F F F Na Mg Mg Na F F F F F F Na Mg Mg Na F F F F F F Na Mg Mg Na F F F F F F Na Mg Mg Na F F F", "substrate_atoms": 60, "positions_from_the_learned_potential_A": [[-1.92, 2.71, 6.87], [-3.83, 4.0, 6.69], [-3.83, 1.43, 6.69], [-3.84, 5.43, 8.54], [-1.92, 1.35, 8.65], [-1.92, 4.08, 8.65], [-1.92, 2.71, 10.57], [-3.84, 4.07, 10.53], [-3.84, 1.35, 10.53], [-3.84, 0.0, 12.46], [-1.92, 1.36, 12.46], [-1.92, 4.07, 12.46], [-1.92, 2.71, 14.38], [-3.84, 4.07, 14.38], [-3.84, 1.36, 14.38], [-3.84, 0.0, 16.3], [-1.92, 1.36, 16.3], [-1.92, 4.07, 16.3], [-1.92, 2.71, 18.22], [-3.84, 4.07, 18.22], [-3.84, 1.36, 18.22], [-3.84, 0.0, 20.11], [-1.92, 1.36, 20.14], [-1.92, 4.07, 20.15], [-1.92, 2.7, 22.12], [-3.84, 4.05, 22.06], [-3.86, 1.38, 22.0], [-3.85, 0.01, 23.82], [-1.92, 1.25, 23.87], [-1.92, 4.06, 24.15], [-5.75, 2.71, 6.87], [-7.67, 4.0, 6.69], [-7.67, 1.43, 6.69], [-7.67, 5.43, 8.54], [-5.75, 1.35, 8.65], [-5.75, 4.08, 8.65], [-5.76, 2.71, 10.57], [-7.67, 4.07, 10.53], [-7.67, 1.35, 10.53], [0.0, 0.0, 12.46], [-5.76, 1.36, 12.46], [-5.76, 4.07, 12.46], [-5.76, 2.71, 14.38], [0.0, 4.07, 14.38], [-7.67, 1.36, 14.38], [-7.67, 0.0, 16.3], [-5.76, 1.36, 16.3], [-5.76, 4.07, 16.3], [-5.76, 2.71, 18.22], [-7.67, 4.07, 18.22], [0.0, 1.36, 18.22], [-7.67, 0.0, 20.11], [-5.76, 1.36, 20.13], [-5.76, 4.07, 20.16], [-5.76, 2.71, 22.13], [-0.0, 4.06, 22.06], [-7.66, 1.38, 22.0], [-7.66, 0.01, 23.82], [-5.75, 1.3, 23.96], [-5.76, 4.07, 24.14], [-0.07, 3.33, 43.71], [-3.75, 3.33, 43.71], [-5.75, 1.37, 43.32], [-1.91, 4.36, 42.94], [-3.89, 1.71, 42.76], [-7.61, 1.71, 42.75], [-5.75, 4.33, 43.16], [-1.91, 1.34, 42.76], [-7.41, 5.4, 41.82], [-4.09, 5.4, 41.82], [-7.36, 2.61, 41.09], [-4.14, 2.61, 41.09], [-1.91, 4.12, 40.67], [-5.75, 1.32, 40.18], [-3.83, 4.32, 40.18], [-7.67, 4.32, 40.18], [-1.91, 1.87, 40.1], [-5.75, 4.5, 39.72], [-0.37, 0.51, 39.11], [-3.46, 0.51, 39.11], [-0.38, 3.25, 38.56], [-3.45, 3.24, 38.56], [-5.75, 1.79, 38.01], [-1.91, 4.64, 37.59], [-3.83, 1.63, 37.52], [-7.67, 1.63, 37.52], [-5.75, 4.05, 37.44], [-1.91, 1.46, 37.02], [-7.29, 0.01, 36.47], [-4.22, 0.01, 36.47], [-7.29, 2.72, 35.93], [-4.22, 2.73, 35.94], [-1.92, 4.18, 35.39], [-5.75, 1.33, 34.97], [-3.83, 4.34, 34.89], [-7.67, 4.34, 34.89], [-1.91, 1.92, 34.82], [-5.75, 4.5, 34.4], [-0.38, 0.53, 33.85], [-3.45, 0.53, 33.85], [-0.38, 3.25, 33.31], [-3.45, 3.24, 33.31], [-5.75, 1.79, 32.76], [-1.91, 4.64, 32.34], [-3.83, 1.63, 32.27], [-7.67, 1.63, 32.27], [-5.75, 4.05, 32.19], [-1.91, 1.46, 31.77], [-7.3, 5.41, 31.26], [-4.2, 5.41, 31.26], [-7.3, 2.74, 30.67], [-4.2, 2.74, 30.67], [-1.91, 4.18, 30.05], [-5.75, 1.38, 29.68], [-3.84, 4.37, 29.61], [-7.66, 4.37, 29.61], [-1.92, 1.94, 29.62], [-5.75, 4.55, 29.11], [-0.27, 0.68, 28.77], [-3.56, 0.68, 28.77], [-0.23, 3.36, 27.91], [-3.6, 3.36, 27.91], [-5.75, 1.86, 27.2], [-1.92, 4.23, 26.45], [-3.79, 1.59, 27.12], [-0.04, 1.59, 27.13], [-5.76, 4.23, 26.68], [-1.92, 1.8, 26.69], [-7.6, 0.01, 26.08], [-3.92, 0.01, 26.08]], "relaxed_positions_A": [[-1.92, 2.71, 6.87], [-3.83, 4.0, 6.69], [-3.83, 1.43, 6.69], [-3.84, 5.43, 8.54], [-1.92, 1.35, 8.65], [-1.92, 4.08, 8.65], [-1.92, 2.71, 10.57], [-3.84, 4.07, 10.53], [-3.84, 1.35, 10.53], [-3.84, 0.0, 12.46], [-1.92, 1.36, 12.46], [-1.92, 4.07, 12.46], [-1.92, 2.71, 14.38], [-3.84, 4.07, 14.38], [-3.84, 1.36, 14.38], [-3.84, 0.0, 16.3], [-1.92, 1.36, 16.3], [-1.92, 4.07, 16.3], [-1.92, 2.71, 18.22], [-3.84, 4.07, 18.22], [-3.84, 1.36, 18.22], [-3.84, 0.0, 20.11], [-1.92, 1.36, 20.13], [-1.92, 4.07, 20.14], [-1.92, 2.71, 22.11], [-3.83, 4.06, 22.05], [-3.85, 1.38, 21.99], [-3.85, 0.01, 23.82], [-1.92, 1.25, 23.85], [-1.92, 4.06, 24.14], [-5.75, 2.71, 6.87], [-7.67, 4.0, 6.69], [-7.67, 1.43, 6.69], [-7.67, 5.43, 8.54], [-5.75, 1.35, 8.65], [-5.75, 4.08, 8.65], [-5.76, 2.71, 10.57], [-7.67, 4.07, 10.53], [-7.67, 1.35, 10.53], [0.0, 0.0, 12.46], [-5.76, 1.36, 12.46], [-5.76, 4.07, 12.46], [-5.76, 2.71, 14.38], [0.0, 4.07, 14.38], [-7.67, 1.36, 14.38], [-7.67, 0.0, 16.3], [-5.76, 1.36, 16.3], [-5.76, 4.07, 16.3], [-5.76, 2.71, 18.22], [-7.67, 4.07, 18.22], [0.0, 1.36, 18.22], [-7.67, 0.0, 20.11], [-5.76, 1.36, 20.12], [-5.76, 4.07, 20.15], [-5.76, 2.71, 22.12], [-0.0, 4.06, 22.05], [-7.66, 1.38, 21.99], [-7.66, 0.01, 23.82], [-5.76, 1.3, 23.93], [-5.76, 4.07, 24.12], [-0.08, 3.33, 43.72], [-3.75, 3.33, 43.73], [-5.75, 1.37, 43.33], [-1.92, 4.36, 42.95], [-3.89, 1.71, 42.77], [-7.61, 1.71, 42.77], [-5.75, 4.33, 43.18], [-1.91, 1.34, 42.77], [-7.41, 5.4, 41.83], [-4.09, 5.4, 41.83], [-7.36, 2.61, 41.1], [-4.15, 2.61, 41.1], [-1.92, 4.12, 40.68], [-5.75, 1.32, 40.19], [-3.83, 4.32, 40.19], [-7.68, 4.32, 40.19], [-1.91, 1.87, 40.11], [-5.75, 4.5, 39.73], [-0.37, 0.51, 39.12], [-3.46, 0.51, 39.12], [-0.38, 3.25, 38.57], [-3.45, 3.24, 38.57], [-5.75, 1.79, 38.02], [-1.92, 4.64, 37.61], [-3.83, 1.63, 37.53], [-7.67, 1.63, 37.53], [-5.75, 4.05, 37.45], [-1.92, 1.46, 37.03], [-7.29, 0.01, 36.49], [-4.22, 0.01, 36.48], [-7.29, 2.72, 35.94], [-4.22, 2.73, 35.95], [-1.92, 4.18, 35.4], [-5.75, 1.33, 34.98], [-3.83, 4.34, 34.9], [-7.67, 4.34, 34.9], [-1.92, 1.92, 34.83], [-5.75, 4.5, 34.41], [-0.38, 0.53, 33.86], [-3.45, 0.53, 33.86], [-0.38, 3.25, 33.32], [-3.45, 3.24, 33.32], [-5.75, 1.79, 32.77], [-1.92, 4.64, 32.36], [-3.83, 1.63, 32.28], [-7.67, 1.63, 32.28], [-5.75, 4.05, 32.2], [-1.92, 1.46, 31.78], [-7.3, 5.41, 31.25], [-4.21, 5.41, 31.25], [-7.3, 2.74, 30.67], [-4.21, 2.74, 30.67], [-1.92, 4.17, 30.05], [-5.75, 1.37, 29.7], [-3.85, 4.37, 29.61], [-7.66, 4.37, 29.61], [-1.92, 1.94, 29.63], [-5.75, 4.55, 29.1], [-0.28, 0.68, 28.77], [-3.55, 0.68, 28.76], [-0.23, 3.36, 27.91], [-3.6, 3.36, 27.91], [-5.75, 1.86, 27.19], [-1.92, 4.22, 26.45], [-3.79, 1.58, 27.12], [-0.04, 1.58, 27.12], [-5.76, 4.24, 26.69], [-1.92, 1.8, 26.67], [-7.6, 0.0, 26.07], [-3.91, 0.0, 26.07]], "largest_force_eV_per_A": 0.049}, "run_times": ["structure search with the learned potential PET-MAD and D3 (130 atoms): 252 s on 16 vCPUs (Intel Xeon).", "r²SCAN+rVV10 potentials and edges of a bulk crystal in our DFT code, 2 runs (3 to 20 atoms): 5 to 9 s each on 16 vCPUs (AMD EPYC, Intel Xeon).", "HSE06 band edges of a bulk crystal in our DFT code, 2 runs (3 to 20 atoms): 5 to 13 s each on 16 vCPUs (AMD EPYC, Intel Xeon).", "r²SCAN+rVV10 relaxation of a slab in our DFT code, 3 runs (60 to 130 atoms): 60 to 228 s each on 16 vCPUs (Intel Xeon).", "r²SCAN+rVV10 single point of a slab in our DFT code, 3 runs (60 to 130 atoms): 39 to 135 s each on 16 vCPUs (AMD EPYC, Intel Xeon)."]}